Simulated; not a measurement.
{"material": "amorphous As₂₇Ge₇Se₅₆.₁Te₉.₉", "family": "chalcogenide glasses", "design": {"Ge": 7, "As": 27, "Sb": 0, "Si": 0, "Ga": 0, "chalcogens": {"Se": 85, "Te": 15}}, "nominal_atomic_percent": {"As": 27, "Ge": 7, "Se": 56.1, "Te": 9.9}, "method": "One small cell of this glass, which a learned potential quenched from the melt. r²SCAN-D3 in the DFT code relaxed the atoms without spin, in a cell whose volume the potential had set, and HSE06 was run on the result. A gap lies between a cell's highest filled and lowest empty levels at Γ. The gap without tail states leaves about four orbitals per hundred atoms out of each band. The formation energy is from the elements' crystals, with no correction. The quench is many orders of magnitude faster than any real melt's, and the glass has no hydrogen or pores, so a deposited film may be denser or lighter. This composition may crystallise or unmix when it is really melted. In tests r²SCAN-D3 lowered the potential's resting cells by 20 to 75 meV/atom, so the potential's structures are approximate.", "check_against_measurements": "None of these values has been checked against measurements.", "atoms_in_the_cell": {"As": 22, "Ge": 6, "Se": 46, "Te": 8}, "shows_crystalline_order": false, "formation_energy_ev_per_atom": -0.049, "r2scan_gap_ev": 1.108, "r2scan_gap_without_tail_states_ev": 1.621, "hse06_gap_ev": 1.58, "hse06_gap_without_tail_states_ev": 2.12, "relaxation": {"converged": true, "steps": 17, "energy_change_ev": -1.889, "largest_force_left_ev_per_angstrom": 0.037}, "structure_from_the_learned_potential": {"cubic_cell_side_angstrom": 13.705, "positions_angstrom": {"As": [[2.018, 7.707, 3.45], [6.141, 6.88, 11.182], [1.232, 1.269, 9.562], [8.947, 13.179, 10.827], [6.023, 9.033, 6.054], [3.634, 13.25, 7.729], [10.604, 2.314, 8.29], [2.677, 7.866, 10.635], [12.931, 12.9, 5.142], [13.272, 8.725, 12.076], [5.649, 12.524, 4.616], [3.457, 1.373, 0.283], [9.892, 4.908, 4.814], [4.876, 11.511, 0.367], [11.037, 1.58, 3.623], [12.31, 7.726, 4.55], [11.452, 2.28, 12.211], [9.981, 4.554, 1.236], [10.965, 7.637, 6.657], [1.919, 4.393, 2.022], [3.351, 5.523, 7.816], [7.987, 0.056, 7.091]], "Ge": [[6.26, 1.526, 1.714], [12.94, 10.357, 2.482], [5.487, 8.446, 2.543], [6.718, 5.434, 0.882], [9.245, 0.069, 0.4], [3.2, 12.38, 11.032]], "Se": [[8.71, 6.601, 1.562], [2.815, 7.85, 8.204], [3.623, 9.512, 3.582], [11.563, 4.763, 3.053], [9.471, 2.555, 5.192], [7.978, 0.024, 2.414], [3.945, 5.901, 11.18], [1.262, 3.685, 9.851], [3.715, 5.781, 5.385], [2.766, 10.344, 0.187], [11.429, 5.271, 6.681], [6.971, 7.706, 4.279], [3.538, 3.79, 0.352], [1.09, 4.642, 7.716], [6.613, 6.355, 8.803], [8.832, 11.207, 9.426], [2.485, 11.493, 8.965], [4.114, 0.867, 2.571], [4.678, 6.601, 1.287], [11.68, 0.148, 8.5], [5.246, 11.361, 11.678], [11.422, 5.278, 13.13], [7.473, 8.37, 7.944], [5.751, 1.372, 13.124], [6.556, 9.872, 0.96], [3.613, 11.866, 5.757], [1.782, 1.049, 7.218], [0.358, 2.687, 12.614], [10.664, 12.985, 4.325], [0.611, 12.119, 3.266], [11.263, 9.825, 4.081], [7.363, 10.975, 5.45], [1.562, 12.014, 12.727], [8.881, 2.004, 12.778], [0.564, 6.724, 11.184], [8.513, 11.919, 12.839], [13.141, 1.592, 4.822], [0.752, 8.451, 5.4], [8.248, 1.849, 8.713], [3.419, 1.026, 10.608], [6.892, 3.67, 2.517], [6.081, 0.871, 5.875], [0.387, 8.361, 1.762], [7.121, 4.927, 12.271], [11.109, 3.66, 10.258], [11.703, 10.909, 0.532]], "Te": [[0.275, 2.374, 1.43], [6.563, 12.23, 8.746], [11.346, 7.819, 13.682], [2.949, 3.589, 4.358], [11.842, 13.486, 0.779], [11.328, 9.297, 10.354], [12.825, 8.811, 8.104], [11.711, 13.425, 11.049]]}}, "structure_relaxed_by_dft": {"cubic_cell_side_angstrom": 13.705, "positions_angstrom": {"As": [[1.85, 7.81, 3.297], [6.115, 6.866, 10.98], [1.479, 0.959, 9.66], [8.904, 13.194, 10.999], [5.975, 8.825, 6.179], [3.717, 12.877, 7.825], [10.637, 2.613, 8.338], [2.609, 7.76, 10.536], [12.843, 12.893, 5.154], [13.103, 8.655, 11.455], [5.66, 12.291, 4.826], [3.315, 1.4, 0.351], [9.574, 4.815, 4.968], [5.293, 11.657, 0.473], [10.873, 1.571, 3.735], [12.364, 7.754, 4.145], [11.602, 2.546, 12.253], [10.039, 4.763, 1.127], [10.682, 7.725, 5.973], [2.013, 4.436, 2.077], [3.051, 5.242, 7.677], [7.994, 0.014, 7.409]], "Ge": [[6.258, 1.662, 1.638], [12.978, 10.499, 2.188], [5.588, 8.343, 2.638], [6.774, 5.539, 0.671], [9.121, 0.131, 0.459], [3.397, 12.066, 11.184]], "Se": [[8.703, 6.763, 1.447], [2.684, 7.589, 8.138], [3.684, 9.394, 3.567], [11.263, 4.716, 3.241], [9.319, 2.452, 5.353], [7.922, 0.187, 2.512], [3.939, 5.892, 11.224], [1.294, 3.376, 9.851], [3.296, 5.877, 5.377], [3.072, 10.777, 0.965], [11.16, 5.444, 6.699], [6.923, 7.466, 4.388], [3.531, 3.801, 0.345], [0.856, 4.223, 7.709], [6.743, 6.075, 8.753], [8.878, 11.158, 9.558], [2.527, 11.181, 9.16], [4.171, 0.957, 2.615], [4.818, 6.862, 0.945], [11.934, 0.626, 8.654], [5.273, 10.791, 11.854], [11.971, 5.682, 13.622], [7.611, 8.048, 7.843], [5.615, 1.345, 13.099], [6.787, 10.143, 1.665], [3.501, 11.704, 5.773], [2.009, 0.788, 7.327], [0.368, 2.992, 12.654], [10.528, 12.977, 4.455], [0.514, 12.226, 3.193], [11.14, 9.728, 3.456], [7.33, 10.804, 5.848], [1.928, 12.101, 13.035], [8.701, 1.888, 12.745], [0.58, 6.591, 11.184], [8.6, 11.867, 12.971], [13.03, 1.589, 4.892], [0.637, 8.658, 5.199], [8.317, 1.953, 8.834], [3.754, 0.696, 10.606], [7.072, 3.816, 2.299], [6.091, 0.677, 5.992], [0.578, 8.682, 1.405], [7.099, 4.936, 12.094], [11.085, 3.9, 10.329], [12.023, 11.232, 0.125]], "Te": [[0.355, 2.419, 1.474], [6.676, 12.388, 9.272], [11.131, 8.062, 13.188], [3.402, 3.563, 4.152], [11.75, 13.673, 0.816], [10.982, 8.477, 9.964], [11.998, 9.34, 7.514], [11.831, 0.096, 11.21]]}}, "run_times": ["a learned potential's quench at 0.5 K/ps in LAMMPS, 4 melts to a run, 4 runs (399 to 401 atoms): 4,394 to 4,482 s each on 4 vCPUs (Intel Xeon).", "a learned potential's quench of 6 small cells in LAMMPS (82 atoms): 174 s on 4 vCPUs (Intel Xeon).", "r²SCAN-D3 relaxation, 6 runs (80 to 82 atoms): 172 to 511 s each on 16 vCPUs (AMD EPYC, Intel Xeon).", "r²SCAN-D3 single point, 6 runs (80 to 82 atoms): 11 to 19 s each on 16 vCPUs (AMD EPYC, Intel Xeon).", "HSE06 single point, 6 runs (80 to 82 atoms): 28 to 48 s each on 16 vCPUs (AMD EPYC, Intel Xeon)."]}